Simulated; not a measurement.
{"subject": "Diffusion of B along the coincidence interface of Ir(111) with N-terminated TiN(111)", "series": ["Solutes and the host's own atoms diffusing along the coincidence interface of Ir(111) with N-terminated TiN(111), in which the moving element changes", "Diffusion of B along interfaces of Ir (fcc), in which the liner or cap changes"], "method": "Plane-wave PAW r²SCAN, at a cutoff of 570 eV, with no spin–orbit coupling, zero-point energy, tunnelling or entropy. The periodic cell has 184 sites and one defect, 10.9 Å from its images. Its size is fixed, as are the atoms at its second interface, 12.8 Å away through the Ir and 9.0 Å on the other side. The perfect crystal's cell has 108 sites, and meshes that are about as dense. A learned potential proposed the defect's forms and the hops between them, some of several atoms at once, from 4.5 Å into the Ir, where heights are negative, to 1.0 Å beyond the interface. The guest wasn't tried on the sites of the TiN or inside that, where it may lie lower. An optimiser of ours then relaxed on r²SCAN's forces the forms that might be lowest, and the forms and saddles of the lowest routes, aiming at 0.03 eV/Å, on 4 k-points and with a Gaussian smearing of 0.25 eV. Those runs had no spin. Hops in which atoms pass from site to site in a ring round the cell were left out. Each relaxed hop was traced from end to end, in steps that move no atom by more than about 1 Å, so a short one may have no points but its ends and its top. No frequencies were calculated. Each energy is a single point on 25 k-points, with a search for lower electronic states, extrapolated from a smearing of 0.15 eV. There the program solves a few k-points and interpolates to the rest, and the search's trials take a coarser mesh. The other methods are such single points on r²SCAN's deciding structures, on 25 k-points, scaled to their own volume of Ir: PBEsol (480 eV, lengths × 0.9959) and RPBE (480 eV, lengths × 1.011). Lengths, charges and moments are r²SCAN's. A route is a chain of hops that carries B on without end, at least partly along the named direction, and its migration barrier is its highest point over that defect's lowest form. Each activation energy counts from the lowest state in its own cell, so where the interface binds the mover it can have a higher one than the crystal and still carry more. An activation energy adds the cost of forming that defect from the lowest state of B in the same cell, with the host's atoms taken from or given to the perfect crystal. B was made to travel only as an interstitial.", "known_errors": "In random cases without a gap, a second search, twice as hard and on another potential, changed the easiest direction's value by 0.03 eV on average (2% of the mean value), and by over 0.1 eV in 4 of 32, and the other direction's by 0.02 eV on average (1% of the mean value), and by over 0.1 eV in 3 of 32. In tests, mostly of metals' grain boundaries, a new search in a cell of about twice the area changed the easiest direction's value by 0.15 eV on average (8% of the mean value), and by over 0.1 eV in 7 of 12, and the other direction's by 0.13 eV on average (6% of the mean value), and by over 0.1 eV in 3 of 11. One ordered boundary or interface at 0 K isn't a real one, which is more disordered and has many routes.", "lab_check": "This sort missed its lab check, of activation energies along wires' interfaces. Differences between liners or caps were off by 0.39 eV, or 128% of their measured size. Real liners and caps are often amorphous, and ours are crystals.", "clean_interface": {"method": "r²SCAN", "surface_cells_of_wire_and_partner": [16, 13], "angle_between_their_shortest_lattice_vectors_deg": 13.9, "wire_strain_percent": 0, "partner_principal_strains_percent": [0.8, 0.8], "wire_thickness_A": 12.8, "partner_thickness_A": 8.9, "wire_atoms_in_a_full_layer": 16, "wire_atoms_added_at_the_interface": -3, "wires_outer_layers": [{"atoms": 13, "spacing_from_the_partners_first_layer_A": 1.87}], "pairs_across_the_interface": {"Ir-N": {"shortest_A": 1.98, "within_2.54_A": {"pairs_per_nm2": 12.7, "mean_A": 2.0}}, "Ir-Ti": {"shortest_A": 2.95, "within_3.61_A": {"pairs_per_nm2": 29.3, "mean_A": 3.27}}}, "work_of_separation_J_m2": 2.52, "parted_face": "The faces keep the interface's own arrangement or number of atoms, so they aren't both perfect.", "work_of_adhesion_against_a_perfect_face_J_m2": 1.86, "work_of_parting_one_layer_within_the_wire_J_m2": 4.74, "found_by": "learned potentials' searches over translations and the number of the wire's atoms, with the lowest forms relaxed in r²SCAN. The orientation and termination were chosen, and the interface was kept sharp."}, "in_the_perfect_crystal": [{"defect": "B on a site", "searched": {"PET-MAD": {"starts": 5, "forms": 1}, "r²SCAN": {"forms": 1}}, "forms": [{"form": "A", "B": {"neighbours_A": {"Ir": [2.04, 2.04, 2.04, 2.05, 2.47]}, "next_atom_beyond_those_A": 3.06, "Voronoi_volume_A3": 12.5, "from_the_nearest_Ir_site_A": 1.39, "Bader_charge_e": 0.48}, "over_the_lowest_form_eV": {"r²SCAN": 0.0}}], "lowest_form_over_the_lowest_state_of_B_here_eV": {"r²SCAN": 0.61, "PBEsol": 0.79, "RPBE": 0.68}}, {"defect": "B as an interstitial", "searched": {"PET-MAD": {"starts": 23, "forms": 2, "paths": 8}, "r²SCAN": {"forms": 2, "paths": 1}}, "forms": [{"form": "A", "B": {"neighbours_A": {"Ir": [2.05, 2.05, 2.05, 2.05, 2.05, 2.05]}, "next_atom_beyond_those_A": 3.36, "Voronoi_volume_A3": 8.7, "Bader_charge_e": 0.39}, "over_the_lowest_form_eV": {"r²SCAN": 0.0}}, {"form": "B", "B": {"neighbours_A": {"Ir": [1.92, 1.93, 1.93, 1.93]}, "next_atom_beyond_those_A": 3.2, "Voronoi_volume_A3": 10.5, "Bader_charge_e": 1.04}, "over_the_lowest_form_eV": {"r²SCAN": 2.33}}], "lowest_form_over_the_lowest_state_of_B_here_eV": {"r²SCAN": 0.0, "PBEsol": 0.0, "RPBE": 0.0}, "main_hops": [{"hop": 1, "between_forms": ["A", "B"], "atoms_that_move_A": [["B", 1.66]], "B_at_the_top": {"neighbours_A": {"Ir": [1.89, 1.89, 1.89, 2.1]}, "next_atom_beyond_those_A": 2.86, "Voronoi_volume_A3": 10.2, "Bader_charge_e": 1.07}, "top_over_its_two_ends_eV": {"r²SCAN": [2.4, 0.07]}, "top_over_the_lowest_form_eV": {"r²SCAN": 2.4}}], "lowest_route_in_any_direction": {"hops_in_a_repeat": 2, "repeat_A": 2.72, "highest_hop": 1, "migration_barrier_eV": {"r²SCAN": 2.4, "PBEsol": 2.5, "RPBE": 2.26}}}], "at_the_interface": [{"defect": "B on a site", "searched": {"PET-MAD": {"starts": 45, "forms": 30}, "r²SCAN": {"forms": 4}}, "forms": [{"form": "A", "B": {"height_A": -0.64, "neighbours_A": {"N": [1.37], "Ir": [1.91]}, "next_atom_beyond_those_A": 3.06, "Voronoi_volume_A3": 16.3, "from_the_nearest_Ir_site_A": 1.22, "Bader_charge_e": 1.34}, "over_the_lowest_form_eV": {"r²SCAN": 0.0}}, {"form": "B", "B": {"height_A": -0.59, "neighbours_A": {"N": [1.45]}, "next_atom_beyond_those_A": 2.06, "Voronoi_volume_A3": 13.2, "from_the_nearest_Ir_site_A": 1.02, "Bader_charge_e": 1.17}, "over_the_lowest_form_eV": {"r²SCAN": 0.08}}], "lowest_form_over_the_lowest_state_of_B_here_eV": {"r²SCAN": 0.0, "PBEsol": 0.0, "RPBE": 0.0}}, {"defect": "B as an interstitial", "searched": {"PET-MAD": {"starts": 224, "forms": 145, "paths": 924}, "r²SCAN": {"forms": 28, "paths": 22, "further_tops_looked_at": 11}}, "forms": [{"form": "A", "B": {"height_A": -1.51, "neighbours_A": {"Ir": [2.03, 2.07, 2.08]}, "next_atom_beyond_those_A": 2.42, "Voronoi_volume_A3": 14.0, "Bader_charge_e": 0.52}, "over_the_lowest_form_eV": {"r²SCAN": 0.0}}, {"form": "B", "B": {"height_A": -1.38, "neighbours_A": {"Ir": [2.07, 2.15, 2.19, 2.2, 2.33, 2.34]}, "next_atom_beyond_those_A": 2.75, "Voronoi_volume_A3": 10.8, "Bader_charge_e": 0.42}, "atoms_between_sites": ["B", "Ir", "Ir"], "host_atoms_well_off_their_sites": 2, "over_the_lowest_form_eV": {"r²SCAN": 0.3}}, {"form": "C", "B": {"height_A": -1.4, "neighbours_A": {"Ir": [2.08, 2.09, 2.16, 2.24, 2.29, 2.45]}, "next_atom_beyond_those_A": 2.85, "Voronoi_volume_A3": 10.8, "Bader_charge_e": 0.41}, "atoms_between_sites": ["B", "Ir", "Ir", "Ir"], "host_atoms_well_off_their_sites": 3, "over_the_lowest_form_eV": {"r²SCAN": 0.72}}, {"form": "D", "B": {"height_A": -1.5, "neighbours_A": {"Ir": [2.02, 2.05, 2.1, 2.18]}, "next_atom_beyond_those_A": 2.79, "Voronoi_volume_A3": 13.0, "Bader_charge_e": 0.59}, "atoms_between_sites": ["B", "Ir", "Ir"], "host_atoms_well_off_their_sites": 2, "over_the_lowest_form_eV": {"r²SCAN": 0.79}}, {"form": "E", "B": {"height_A": -1.42, "neighbours_A": {"Ir": [2.02, 2.06, 2.15, 2.23, 2.3]}, "next_atom_beyond_those_A": 2.66, "Voronoi_volume_A3": 10.9, "Bader_charge_e": 0.48}, "atoms_between_sites": ["B", "Ir", "Ir"], "host_atoms_well_off_their_sites": 2, "over_the_lowest_form_eV": {"r²SCAN": 0.82}}, {"form": "F", "B": {"height_A": -1.45, "neighbours_A": {"Ir": [2.06, 2.11, 2.14, 2.29, 2.32]}, "next_atom_beyond_those_A": 2.64, "Voronoi_volume_A3": 11.6, "Bader_charge_e": 0.47}, "atoms_between_sites": ["B", "Ir", "Ir"], "host_atoms_well_off_their_sites": 2, "over_the_lowest_form_eV": {"r²SCAN": 0.82}}, {"form": "G", "B": {"height_A": -1.34, "neighbours_A": {"Ir": [2.03, 2.1, 2.12, 2.18]}, "next_atom_beyond_those_A": 2.55, "Voronoi_volume_A3": 11.8, "Bader_charge_e": 0.55}, "atoms_between_sites": ["B", "Ir", "Ir", "Ir"], "host_atoms_well_off_their_sites": 3, "over_the_lowest_form_eV": {"r²SCAN": 0.93}}, {"form": "H", "B": {"height_A": -1.42, "neighbours_A": {"Ir": [2.06, 2.07, 2.16, 2.24, 2.26, 2.29]}, "next_atom_beyond_those_A": 2.84, "Voronoi_volume_A3": 10.3, "Bader_charge_e": 0.41}, "atoms_between_sites": ["B", "Ir", "Ir", "Ir"], "host_atoms_well_off_their_sites": 3, "over_the_lowest_form_eV": {"r²SCAN": 0.97}}], "lowest_form_over_the_lowest_state_of_B_here_eV": {"r²SCAN": 0.34, "PBEsol": 0.13, "RPBE": 0.38}, "main_hops": [{"hop": 1, "between_forms": ["E", "H"], "atoms_that_move_A": [["Ir", 0.89]], "Ir_at_the_top": {"height_A": -0.94, "neighbours_A": {"N": [1.97]}, "next_atom_beyond_those_A": 2.41, "Voronoi_volume_A3": 14.9, "Bader_charge_e": 0.28}, "top_over_its_two_ends_eV": {"r²SCAN": [0.22, 0.07]}, "top_over_the_lowest_form_eV": {"r²SCAN": 1.04}}, {"hop": 2, "between_forms": ["H", "B"], "atoms_that_move_A": [["Ir", 1.14], ["Ir", 1.05]], "Ir_at_the_top": {"height_A": -0.95, "neighbours_A": {"N": [1.98]}, "next_atom_beyond_those_A": 2.5, "Voronoi_volume_A3": 14.6, "Bader_charge_e": 0.31}, "top_over_its_two_ends_eV": {"r²SCAN": [0.09, 0.76]}, "top_over_the_lowest_form_eV": {"r²SCAN": 1.06}}, {"hop": 3, "between_forms": ["C", "G"], "atoms_that_move_A": [["Ir", 1.29]], "Ir_at_the_top": {"height_A": -0.9, "neighbours_A": {"N": [1.97]}, "next_atom_beyond_those_A": 2.45, "Voronoi_volume_A3": 15.8, "Bader_charge_e": 0.25}, "top_over_its_two_ends_eV": {"r²SCAN": [0.42, 0.21]}, "top_over_the_lowest_form_eV": {"r²SCAN": 1.14}}, {"hop": 4, "between_forms": ["F", "D"], "atoms_that_move_A": [["B", 1.68]], "B_at_the_top": {"height_A": -1.43, "neighbours_A": {"Ir": [1.98, 2.05, 2.08]}, "next_atom_beyond_those_A": 2.46, "Voronoi_volume_A3": 12.4, "Bader_charge_e": 0.65}, "top_over_its_two_ends_eV": {"r²SCAN": [0.44, 0.48]}, "top_over_the_lowest_form_eV": {"r²SCAN": 1.26}}], "lowest_route_along_[-101]": {"hops_in_a_repeat": 16, "repeat_A": {"[-101]": 5.44, "[1-21]": 9.42}, "highest_hop": 4, "migration_barrier_eV": {"r²SCAN": 1.26, "PBEsol": 1.34, "RPBE": 1.14}}, "lowest_route_along_[1-21]": {"hops_in_a_repeat": 16, "repeat_A": {"[-101]": 5.44, "[1-21]": 9.42}, "highest_hop": 4, "migration_barrier_eV": {"r²SCAN": 1.26, "PBEsol": 1.34, "RPBE": 1.14}}}], "result": {"in the perfect crystal": {"carried_in_r²SCAN_by": "B as an interstitial", "activation_energy_eV": {"r²SCAN": 2.4, "PBEsol": 2.5, "RPBE": 2.26}}, "along [-101]": {"carried_in_r²SCAN_by": "B as an interstitial", "activation_energy_eV": {"r²SCAN": 1.6, "PBEsol": 1.47, "RPBE": 1.52}}, "along [1-21]": {"carried_in_r²SCAN_by": "B as an interstitial", "activation_energy_eV": {"r²SCAN": 1.6, "PBEsol": 1.47, "RPBE": 1.52}}, "segregation_energy_eV_negative_if_bound": {"r²SCAN": -1.68, "PBEsol": -1.53, "RPBE": -1.47}, "easiest_top_over_the_lowest_state_in_the_perfect_crystal_eV": {"r²SCAN": -0.08, "PBEsol": -0.06, "RPBE": 0.05}, "easiest_direction_less_the_perfect_crystal_eV": {"r²SCAN": -0.8, "PBEsol": -1.03, "RPBE": -0.74}, "agreement": "The methods agree on the sign. In r²SCAN, PBEsol and RPBE the activation energy is lower along the interface. They span 0.29 eV, or 28% of the largest.", "with_the_segregation_energy_counted": {"about": "That difference plus the segregation energy is the change in the activation energy of the flux of B, while it's dilute and in equilibrium with the perfect crystal. A strongly bound one soon fills its sites, and then gains less.", "easiest_direction_less_the_perfect_crystal_eV": {"r²SCAN": -2.48, "PBEsol": -2.56, "RPBE": -2.21}, "agreement": "The methods agree on the sign. In r²SCAN, PBEsol and RPBE that flux has a lower activation energy along the interface. They span 0.35 eV, or 14% of the largest."}, "log10_rates": {"about": "The common logarithm of (kT/h) exp(−E/kT), per second, with that activation energy as E. The prefactor is assumed, and entropies and correlation are left out, so it may be off by a few powers of ten.", "at_100_C": {"easiest direction": {"r²SCAN": -8.7, "PBEsol": -7.0, "RPBE": -7.6, "spread": 1.7}, "perfect crystal": {"r²SCAN": -19.5, "PBEsol": -20.9, "RPBE": -17.6, "spread": 3.3}}, "at_400_C": {"easiest direction": {"r²SCAN": 1.2, "PBEsol": 2.1, "RPBE": 1.8, "spread": 0.9}, "perfect crystal": {"r²SCAN": -4.8, "PBEsol": -5.6, "RPBE": -3.8, "spread": 1.8}}}}, "structures": {"of": "B as an interstitial, at the interface, relaxed in r²SCAN", "cell_A": [[10.8748, 0.0, 0.0], [-5.4374, 9.4178, 0.0], [0.0246, 1.0838, 21.7513]], "interface_at_z_A": 10.88, "symbols": "Ir Ir Ir Ir Ir Ir Ir Ir Ir Ir Ir Ir Ir Ir Ir Ir Ti Ti Ti Ti Ti Ti Ti Ti Ti Ti Ti Ti Ti N N N N N N N N N N N N N Ir Ir Ir Ir Ir Ir Ir Ir Ir Ir Ir Ir Ir Ir Ir Ir Ir Ir Ir Ir Ir Ir Ir Ir Ir Ir Ir Ir Ir Ir Ir Ir Ir Ir Ir Ir Ir Ir Ir Ir Ir Ir Ir Ir Ir Ir Ir Ir Ir Ir Ir Ir Ir Ir Ir Ir Ir Ir Ir Ir Ir Ir Ir Ir Ir Ir Ir Ir Ir Ir Ir Ir Ir Ir Ir Ir Ir N N N N N N N N N N N N N Ti Ti Ti Ti Ti Ti Ti Ti Ti Ti Ti Ti Ti N N N N N N N N N N N N N Ti Ti Ti Ti Ti Ti Ti Ti Ti Ti Ti Ti Ti N N N N N N N N N N N N N B", "lowest_form_A": [[5.29, 10.16, 20.67], [9.23, 3.09, 20.64], [7.95, 5.56, 20.82], [6.76, 7.88, 20.67], [-2.85, 10.26, 20.67], [1.11, 3.15, 20.68], [-0.32, 5.43, 20.66], [-1.41, 7.91, 20.64], [-0.14, 10.37, 20.66], [3.84, 3.27, 20.67], [2.39, 5.57, 20.67], [1.18, 7.92, 20.71], [2.51, 10.25, 20.71], [6.53, 3.37, 20.66], [5.17, 5.69, 20.64], [3.86, 7.93, 20.71], [-1.74, 6.81, 17.89], [-3.87, 8.96, 17.81], [6.26, 5.95, 17.87], [-0.41, 1.74, 17.83], [4.16, 8.18, 17.8], [3.39, 5.27, 17.8], [8.43, 3.88, 17.87], [7.55, 0.94, 17.8], [1.25, 7.51, 17.8], [0.48, 4.67, 17.81], [5.47, 3.04, 17.79], [-0.9, 9.64, 17.83], [2.5, 2.42, 17.76], [-3.46, 7.29, 18.78], [5.38, 9.48, 18.75], [4.62, 6.47, 18.8], [8.8, 2.2, 18.81], [2.51, 8.69, 18.97], [1.76, 5.81, 18.75], [6.7, 4.22, 18.77], [5.82, 1.37, 18.75], [-0.46, 7.97, 18.8], [-1.16, 5.14, 18.77], [3.79, 3.55, 18.68], [-2.59, 10.16, 18.69], [0.88, 2.96, 18.69], [-4.26, 8.4, 1.11], [-0.24, 1.31, 1.11], [-1.61, 3.64, 1.15], [-2.9, 6.06, 1.15], [-1.56, 8.41, 1.11], [2.49, 1.34, 1.1], [1.1, 3.66, 1.11], [-0.21, 6.02, 1.1], [1.12, 8.4, 1.13], [5.18, 1.37, 1.11], [3.82, 3.7, 1.11], [2.48, 6.02, 1.14], [3.86, 8.39, 1.13], [7.89, 1.32, 1.11], [6.52, 3.72, 1.14], [5.22, 6.07, 1.1], [-2.96, 7.61, 3.36], [1.12, 0.55, 3.33], [-0.25, 2.9, 3.33], [-1.59, 5.25, 3.36], [-0.23, 7.61, 3.35], [3.83, 0.54, 3.33], [2.47, 2.9, 3.33], [1.12, 5.26, 3.32], [2.49, 7.61, 3.32], [6.56, 0.54, 3.32], [5.2, 2.89, 3.34], [3.85, 5.27, 3.33], [5.21, 7.61, 3.32], [9.28, 0.54, 3.32], [7.92, 2.89, 3.34], [6.57, 5.25, 3.33], [-1.6, 6.82, 5.57], [-2.97, 9.18, 5.57], [1.12, 2.12, 5.56], [-0.22, 4.47, 5.56], [1.12, 6.83, 5.55], [-0.26, 9.17, 5.55], [3.84, 2.1, 5.51], [2.48, 4.49, 5.51], [3.85, 6.82, 5.56], [2.48, 9.18, 5.56], [6.55, 2.1, 5.55], [5.22, 4.47, 5.51], [6.57, 6.81, 5.55], [5.19, 9.17, 5.56], [9.28, 2.1, 5.56], [7.93, 4.46, 5.57], [-0.22, 6.06, 7.79], [-1.66, 8.4, 7.79], [2.44, 1.35, 7.79], [1.19, 3.73, 7.78], [2.49, 6.09, 7.75], [1.1, 8.43, 7.78], [5.14, 1.31, 7.75], [3.83, 3.66, 7.63], [5.18, 5.97, 7.78], [3.84, 8.4, 7.77], [7.9, 1.3, 7.78], [6.56, 3.61, 7.76], [-2.95, 5.98, 7.8], [-4.36, 8.35, 7.79], [-0.26, 1.33, 7.78], [-1.57, 3.66, 7.79], [1.26, 5.4, 9.93], [-0.29, 7.7, 9.94], [3.6, 0.59, 9.96], [3.03, 3.3, 10.02], [2.48, 7.89, 9.94], [6.37, 0.72, 9.93], [6.57, 5.01, 9.95], [5.08, 7.37, 9.96], [-4.64, 9.79, 9.96], [8.17, 2.7, 9.95], [-1.49, 5.21, 9.94], [-3.05, 7.51, 9.94], [0.0, 2.91, 9.94], [8.76, 2.17, 11.78], [6.68, 4.4, 11.86], [5.92, 1.42, 11.77], [4.63, 6.59, 11.78], [3.76, 3.64, 11.83], [2.99, 0.7, 11.86], [2.56, 8.69, 11.77], [1.66, 5.77, 11.85], [0.8, 2.88, 11.8], [5.44, 9.47, 11.77], [-0.38, 7.94, 11.91], [-1.28, 5.09, 11.91], [-3.31, 7.29, 11.91], [-0.86, 3.36, 12.77], [7.93, 5.6, 12.79], [7.11, 2.69, 12.73], [5.86, 7.79, 12.78], [4.99, 4.9, 12.7], [4.26, 1.92, 12.66], [3.78, 9.92, 12.8], [2.94, 7.01, 12.73], [2.07, 4.07, 12.73], [1.28, 1.19, 12.75], [0.9, 9.17, 12.78], [0.01, 6.24, 12.8], [-2.02, 8.45, 12.81], [8.36, 3.87, 14.12], [6.28, 6.05, 14.12], [5.45, 3.13, 14.08], [4.2, 8.22, 14.08], [3.37, 5.32, 14.08], [2.51, 2.42, 14.08], [7.54, 0.96, 14.08], [1.28, 7.49, 14.11], [0.42, 4.59, 14.12], [-0.42, 1.71, 14.08], [-0.82, 9.66, 14.1], [-1.67, 6.77, 14.16], [-3.76, 8.95, 14.12], [-1.26, 5.08, 15.33], [-3.36, 7.26, 15.33], [6.7, 4.34, 15.31], [5.41, 9.46, 15.3], [4.62, 6.55, 15.29], [3.79, 3.62, 15.24], [8.75, 2.16, 15.3], [2.54, 8.69, 15.3], [1.72, 5.81, 15.29], [0.81, 2.91, 15.27], [5.87, 1.41, 15.27], [-0.38, 7.95, 15.33], [-2.5, 10.15, 15.27], [7.94, 5.56, 16.53], [5.84, 7.74, 16.5], [5.03, 4.82, 16.47], [3.76, 9.9, 16.51], [2.94, 7.01, 16.5], [2.11, 4.11, 16.44], [7.12, 2.64, 16.49], [0.85, 9.17, 16.51], [0.02, 6.29, 16.5], [-0.84, 3.39, 16.49], [4.19, 1.92, 16.44], [-2.09, 8.45, 16.49], [1.25, 1.22, 16.45], [4.8, 4.18, 9.37]], "top_of_the_easiest_route_A": [[5.29, 10.16, 20.67], [9.23, 3.09, 20.64], [7.95, 5.56, 20.82], [6.76, 7.88, 20.67], [-2.85, 10.26, 20.67], [1.11, 3.15, 20.68], [-0.32, 5.43, 20.66], [-1.41, 7.91, 20.64], [-0.14, 10.37, 20.66], [3.84, 3.27, 20.67], [2.39, 5.57, 20.67], [1.18, 7.92, 20.71], [2.51, 10.25, 20.71], [6.53, 3.37, 20.66], [5.17, 5.69, 20.64], [3.86, 7.93, 20.71], [-1.74, 6.81, 17.89], [-3.87, 8.96, 17.81], [6.26, 5.95, 17.87], [-0.41, 1.74, 17.83], [4.16, 8.18, 17.8], [3.39, 5.27, 17.8], [8.43, 3.88, 17.87], [7.55, 0.94, 17.8], [1.25, 7.51, 17.8], [0.48, 4.67, 17.81], [5.47, 3.04, 17.79], [-0.9, 9.64, 17.83], [2.5, 2.42, 17.76], [-3.46, 7.29, 18.78], [5.38, 9.48, 18.75], [4.62, 6.47, 18.8], [8.8, 2.2, 18.81], [2.51, 8.69, 18.97], [1.76, 5.81, 18.75], [6.7, 4.22, 18.77], [5.82, 1.37, 18.75], [-0.46, 7.97, 18.8], [-1.16, 5.14, 18.77], [3.79, 3.55, 18.68], [-2.59, 10.16, 18.69], [0.88, 2.96, 18.69], [-4.25, 8.41, 1.1], [-0.22, 1.32, 1.11], [-1.59, 3.65, 1.14], [-2.88, 6.07, 1.15], [-1.54, 8.43, 1.11], [2.51, 1.35, 1.1], [1.12, 3.67, 1.11], [-0.18, 6.03, 1.11], [1.14, 8.42, 1.14], [5.2, 1.39, 1.1], [3.84, 3.71, 1.11], [2.5, 6.04, 1.14], [3.88, 8.4, 1.13], [7.9, 1.33, 1.1], [6.54, 3.73, 1.14], [5.24, 6.08, 1.1], [-2.91, 7.63, 3.32], [1.16, 0.58, 3.31], [-0.22, 2.92, 3.33], [-1.56, 5.27, 3.36], [-0.2, 7.64, 3.34], [3.87, 0.58, 3.34], [2.5, 2.94, 3.33], [1.16, 5.29, 3.34], [2.52, 7.63, 3.32], [6.59, 0.57, 3.31], [5.23, 2.94, 3.36], [3.88, 5.29, 3.32], [5.25, 7.63, 3.3], [9.3, 0.56, 3.31], [7.95, 2.91, 3.34], [6.61, 5.28, 3.33], [-1.54, 6.85, 5.55], [-2.92, 9.22, 5.54], [1.17, 2.15, 5.54], [-0.18, 4.5, 5.56], [1.18, 6.86, 5.58], [-0.21, 9.21, 5.56], [3.86, 2.16, 5.54], [2.54, 4.52, 5.55], [3.89, 6.86, 5.54], [2.5, 9.21, 5.54], [6.58, 2.13, 5.55], [5.26, 4.5, 5.55], [6.61, 6.84, 5.53], [5.26, 9.22, 5.5], [9.32, 2.14, 5.56], [7.98, 4.49, 5.57], [-0.16, 6.1, 7.8], [-1.58, 8.45, 7.78], [2.52, 1.43, 7.75], [1.24, 3.77, 7.79], [2.58, 6.12, 7.78], [1.16, 8.46, 7.83], [5.18, 1.4, 7.74], [3.95, 3.76, 7.78], [5.32, 6.05, 7.76], [3.97, 8.48, 7.68], [7.95, 1.33, 7.77], [6.64, 3.66, 7.77], [-2.88, 6.03, 7.78], [-4.21, 8.42, 7.69], [-0.14, 1.38, 7.74], [-1.51, 3.68, 7.78], [1.26, 5.41, 9.93], [-0.32, 7.72, 9.93], [3.49, 0.57, 9.97], [2.75, 3.1, 9.94], [2.97, 9.2, 10.01], [6.16, 0.89, 9.98], [6.71, 5.02, 9.93], [4.11, 5.56, 10.05], [-5.33, 9.24, 9.87], [8.18, 2.71, 9.96], [-1.48, 5.23, 9.94], [-3.1, 7.55, 9.91], [0.03, 2.89, 9.93], [8.7, 2.18, 11.82], [6.62, 4.37, 11.82], [5.83, 1.42, 11.82], [4.54, 6.46, 11.82], [3.66, 3.57, 11.71], [2.87, 0.65, 11.85], [2.5, 8.62, 11.84], [1.61, 5.75, 11.86], [0.73, 2.8, 11.8], [5.44, 9.36, 11.84], [-0.43, 7.91, 11.9], [-1.33, 5.07, 11.91], [-3.4, 7.23, 11.86], [-0.92, 3.34, 12.78], [7.87, 5.56, 12.8], [7.05, 2.69, 12.73], [5.78, 7.67, 12.77], [4.9, 4.76, 12.72], [4.15, 1.88, 12.68], [3.72, 9.88, 12.73], [2.87, 6.95, 12.81], [1.99, 4.01, 12.72], [1.22, 1.14, 12.82], [0.84, 9.14, 12.78], [-0.04, 6.22, 12.79], [-2.11, 8.4, 12.78], [8.32, 3.85, 14.12], [6.24, 6.01, 14.12], [5.4, 3.11, 14.08], [4.16, 8.18, 14.1], [3.32, 5.27, 14.09], [2.47, 2.39, 14.07], [7.5, 0.94, 14.1], [1.23, 7.46, 14.12], [0.38, 4.56, 14.11], [-0.47, 1.66, 14.09], [-0.87, 9.64, 14.1], [-1.71, 6.74, 14.14], [-3.8, 8.9, 14.12], [-1.29, 5.07, 15.33], [-3.38, 7.25, 15.33], [6.67, 4.32, 15.31], [5.38, 9.42, 15.3], [4.6, 6.51, 15.32], [3.74, 3.6, 15.24], [8.73, 2.14, 15.3], [2.5, 8.66, 15.3], [1.68, 5.79, 15.3], [0.79, 2.89, 15.28], [5.83, 1.39, 15.28], [-0.42, 7.94, 15.32], [-2.53, 10.12, 15.27], [7.93, 5.54, 16.53], [5.82, 7.72, 16.5], [5.01, 4.8, 16.47], [3.74, 9.88, 16.51], [2.92, 6.99, 16.51], [2.08, 4.09, 16.45], [7.09, 2.62, 16.49], [0.82, 9.16, 16.5], [-0.0, 6.28, 16.5], [-0.86, 3.37, 16.48], [4.17, 1.9, 16.44], [-2.12, 8.44, 16.49], [1.22, 1.2, 16.45], [-6.95, 7.44, 9.45]]}, "run_times": ["search for forms and paths on the learned potential PET-MAD, 22 runs (108 to 185 atoms): 2 to 2,541 s each on 8 vCPUs (AMD EPYC, Intel Xeon).", "search for forms and paths on the learned potential PET-MAD (185 atoms): 7,458 s on 16 vCPUs (Intel Xeon).", "force constants on the learned potential PET-MAD, from which DFT's optimiser starts, 19 runs (184 to 185 atoms): 55 to 321 s each on 8 vCPUs (AMD EPYC, Intel Xeon).", "r²SCAN relaxations of forms, paths and saddles in the DFT code, 22 runs (184 to 185 atoms): 31 to 206 s each on one H100.", "r²SCAN single point, with a search for lower electronic states, in the DFT code, 17 runs (109 to 185 atoms): 42 to 76 s each on one H100.", "PBEsol stresses of the perfect crystal, for its lattice, in the DFT code (1 atoms): 5 s on 16 vCPUs (AMD EPYC).", "PBEsol single point, with a search for lower electronic states, in the DFT code, 5 runs (109 to 185 atoms): 23 to 56 s each on one H100.", "RPBE stresses of the perfect crystal, for its lattice, in the DFT code (1 atoms): 5 s on 16 vCPUs (AMD EPYC).", "RPBE single point, with a search for lower electronic states, in the DFT code, 5 runs (109 to 185 atoms): 24 to 39 s each on one H100.", "r²SCAN single point, with a search for lower electronic states, in the DFT code, 2 runs (108 to 184 atoms): 49 to 69 s each on one H200.", "PBEsol single point, with a search for lower electronic states, in the DFT code, 2 runs (108 to 184 atoms): 20 to 37 s each on one H200.", "RPBE single point, with a search for lower electronic states, in the DFT code, 2 runs (108 to 184 atoms): 27 to 37 s each on one H200.", "r²SCAN relaxations of forms, paths and saddles in the DFT code, 4 runs (108 to 109 atoms): 287 to 868 s each on 8 vCPUs (AMD EPYC, Intel Xeon).", "r²SCAN single point, with a search for lower electronic states, in the DFT code (108 atoms): 1,091 s on 16 vCPUs (Intel Xeon).", "PBEsol single point, with a search for lower electronic states, in the DFT code (108 atoms): 140 s on 16 vCPUs (AMD EPYC).", "RPBE single point, with a search for lower electronic states, in the DFT code (108 atoms): 421 s on 16 vCPUs (Intel Xeon)."]}